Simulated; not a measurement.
{"subject": "Segregation of Bi to the Σ7 (321)[-111] symmetric tilt boundary of Cu (fcc)", "series": ["Guests at the Σ7 (321)[-111] symmetric tilt boundary of Cu (fcc), in which the guest changes", "Bi at the grain boundaries of Cu (fcc), in which the boundary changes", "Bi at the Σ7 (321)[-111] symmetric tilt boundary of fcc metals, in which the host changes"], "method": "Plane-wave PAW r²SCAN, at a cutoff of 450 eV, with no spin–orbit coupling, zero-point energy or entropy. The periodic cell has 200 sites and one guest for every 0.96 nm² of the boundary, 9.1 Å from its images. Its size is fixed, and its second boundary, whose atoms are held, is 12.2 Å away. The learned potential PET-MAD proposed forms at the boundary from 30 starts. r²SCAN relaxed 7 of those forms, mostly the likeliest to be lowest. The perfect crystal, in a cell of 108 sites, was searched likewise. The starts had the guest both on sites and in holes, and an atom that it replaces goes to the perfect crystal. A guest beside a vacancy wasn't tried, and a large one may lie lower there. Relaxations ran to 0.015 eV/Å, looser than the program's default, on 4 k-points with a Gaussian smearing of 0.25 eV. Each energy is a single point on 26 k-points, at a smearing of 0.15 eV, with a search for lower electronic states, extrapolated to no smearing. In those the program solves a few k-points and interpolates to the rest, which isn't its default, and the search's trials take a coarser mesh. The other cells' meshes are about as dense. The other methods are such single points on r²SCAN's lowest structures, scaled to their own volume of Cu: PBEsol (360 eV, lengths × 0.9964) and RPBE (360 eV, lengths × 1.0269). Neighbours are an element's atoms up to 1.25 times as far as its nearest. A segregation energy is a form's energy less that of the guest's lowest form in the perfect crystal, so a negative one means that the boundary binds it. Whether the guest would dissolve or precipitate isn't tested.", "known_errors": "In our tests on 14 cases in metals, twice the area moved the lowest segregation energy by 0.04 eV on average (6% of the mean size, and at most 0.20 eV), and the change in the work of separation by 0.05 eV on average (5% of the mean size, and at most 0.39 eV). Harder searches on other potentials found a form over 0.05 eV lower, in the bulk or at the boundary, in none of 40 random cases, and on the faces in 1 of 40.", "lab_check": "This sort missed its lab check, of segregation energies in metals. Differences between guests' enthalpies in one metal were off by 0.43 eV, or 139% of their measured size. The median of three of our higher-energy boundaries stood for a polycrystal. Ours is the lowest site's energy at 0 K, while a measurement is made hot, and averages over many sites.", "clean_boundary": {"method": "r²SCAN", "crystal": "fcc", "sigma": 7, "disorientation_deg": 38.21, "energy_J_m2": 0.951, "excess_volume_A": 0.25, "work_of_separation_J_m2": 2.79, "roomiest_hole_radius_A": 1.97, "roomiest_hole_radius_in_the_bulk_A": 1.79, "repeat_in_coincidence_cells": 1, "found_by": "A search of 1,609 trials on interatomic potentials, ranked by the learned PET-MAD, varied the grains' slide, the boundary's number of atoms and its repeat, at the crystal's composition. r²SCAN relaxed the lowest candidates, and this is the lowest of those that ended soundly, or the simplest that ties with it."}, "in_the_perfect_crystal": [{"form": "in place of Cu", "r²SCAN": {"site_without_the_guest": {"neighbours": "12 Cu at a mean 2.53 Å", "Voronoi_volume_A3": 11.4}, "guest_to_neighbours_A": {"Cu": [2.67, 2.67, 2.67, 2.67, 2.67, 2.67, 2.67, 2.67, 2.67, 2.67, 2.67, 2.67]}, "guest_Voronoi_volume_A3": 13.4, "largest_move_of_the_host_A": 0.14, "guest_Bader_charge_e": 0.14}}], "at_the_boundary": [{"form": "in place of Cu, 0.8 Å from the plane (the roomiest site)", "such_places_per_nm2": 4.18, "r²SCAN": {"site_without_the_guest": {"neighbours": "12 Cu at a mean 2.64 Å", "Voronoi_volume_A3": 13.2}, "guest_to_neighbours_A": {"Cu": [2.65, 2.69, 2.72, 2.72, 2.75, 2.75, 2.75, 2.76, 2.8, 2.98, 3.03, 3.03, 3.14, 3.28]}, "guest_Voronoi_volume_A3": 15.4, "largest_move_of_the_host_A": 0.28, "guest_Bader_charge_e": 0.22, "segregation_energy_eV": -1.23}}, {"form": "in place of Cu, 0.5 Å from the plane", "such_places_per_nm2": 4.18, "r²SCAN": {"site_without_the_guest": {"neighbours": "12 Cu at a mean 2.59 Å", "Voronoi_volume_A3": 12.3}, "guest_to_neighbours_A": {"Cu": [2.62, 2.63, 2.66, 2.71, 2.73, 2.74, 2.78, 2.78, 2.79, 2.8, 2.8, 2.88]}, "guest_Voronoi_volume_A3": 14.8, "largest_move_of_the_host_A": 0.32, "guest_Bader_charge_e": 0.14, "segregation_energy_eV": -0.95}}, {"form": "in place of Cu, 1.1 Å from the plane", "such_places_per_nm2": 4.18, "r²SCAN": {"site_without_the_guest": {"neighbours": "11 Cu at a mean 2.56 Å", "Voronoi_volume_A3": 12.2}, "guest_off_that_site_A": 0.41, "guest_to_neighbours_A": {"Cu": [2.56, 2.62, 2.67, 2.69, 2.69, 2.72, 2.72, 2.95, 2.96, 2.97, 3.0, 3.14]}, "guest_Voronoi_volume_A3": 15.3, "largest_move_of_the_host_A": 0.47, "guest_Bader_charge_e": 0.22, "segregation_energy_eV": -0.88}}, {"form": "in place of Cu, 1.6 Å from the plane", "such_places_per_nm2": 4.18, "r²SCAN": {"site_without_the_guest": {"neighbours": "11 Cu at a mean 2.52 Å", "Voronoi_volume_A3": 11.9}, "guest_off_that_site_A": 0.76, "guest_to_neighbours_A": {"Cu": [2.66, 2.69, 2.71, 2.72, 2.73, 2.75, 2.76, 2.81, 2.9, 3.03, 3.03, 3.11, 3.15, 3.18]}, "guest_Voronoi_volume_A3": 15.7, "largest_move_of_the_host_A": 1.09, "guest_Bader_charge_e": 0.22, "segregation_energy_eV": -0.84}}, {"form": "in place of Cu, 1.8 Å from the plane", "such_places_per_nm2": 4.18, "r²SCAN": {"site_without_the_guest": {"neighbours": "12 Cu at a mean 2.59 Å", "Voronoi_volume_A3": 12.4}, "guest_to_neighbours_A": {"Cu": [2.61, 2.62, 2.66, 2.67, 2.69, 2.74, 2.76, 2.76, 2.78, 2.84, 2.89, 2.9, 3.16]}, "guest_Voronoi_volume_A3": 14.6, "largest_move_of_the_host_A": 0.33, "guest_Bader_charge_e": 0.17, "segregation_energy_eV": -0.74}}, {"form": "in place of Cu, 0.7 Å from the plane", "such_places_per_nm2": 4.18, "r²SCAN": {"site_without_the_guest": {"neighbours": "11 Cu at a mean 2.52 Å", "Voronoi_volume_A3": 11.8}, "guest_to_neighbours_A": {"Cu": [2.53, 2.63, 2.64, 2.64, 2.65, 2.68, 2.7, 2.75, 2.8, 2.81, 2.98]}, "guest_Voronoi_volume_A3": 14.7, "largest_move_of_the_host_A": 0.3, "guest_Bader_charge_e": 0.11, "segregation_energy_eV": -0.69}}, {"form": "in place of Cu, 0.4 Å from the plane (the tightest site)", "such_places_per_nm2": 4.18, "r²SCAN": {"site_without_the_guest": {"neighbours": "10 Cu at a mean 2.47 Å", "Voronoi_volume_A3": 11.3}, "guest_to_neighbours_A": {"Cu": [2.5, 2.58, 2.59, 2.59, 2.61, 2.61, 2.66, 2.73, 2.81, 2.87]}, "guest_Voronoi_volume_A3": 14.2, "largest_move_of_the_host_A": 0.37, "guest_Bader_charge_e": 0.1, "segregation_energy_eV": -0.42}}], "lowest_form": {"segregation_energy_eV": {"r²SCAN": -1.23, "PBEsol": -1.26, "RPBE": -1.07}, "agreement": "The methods agree on the sign. In r²SCAN, PBEsol and RPBE the boundary binds the guest. They span 0.19 eV, or 15% of the largest."}, "cohesion": {"method": "The cell is parted at the weakest cut that was found for the clean boundary (others may be as weak) by 13 Å of vacuum, with a dipole correction, and relaxed. The change in the work of separation is the guest's energy on the faces less that in its lowest form at the boundary (Rice and Wang's measure), so a positive one strengthens it and a negative one embrittles it. This is ideal brittle parting, with no plasticity, and it matters only as far as the guest gathers there. r²SCAN relaxed 4 of the potential's forms on the faces.", "lab_check": "This sort passed its lab check, of the sign of a guest's effect on cohesion in metals. Most of those measurements are loose, and the size of the change is unchecked.", "with_the_guest_in_its_lowest_form_on_or_just_under_either_face": {"form": "added, 1.0 Å beyond the outermost plane of a face", "r²SCAN": {"guest_to_neighbours_A": {"Cu": [2.71, 2.73, 2.73, 2.78, 2.81, 2.93]}, "largest_move_of_the_host_A": 0.07, "guest_Bader_charge_e": 0.07, "change_in_work_function_eV": 0.0, "segregation_energy_eV": -3.26}, "change_in_work_of_separation_eV_per_guest": {"r²SCAN": -2.03, "PBEsol": -1.82, "RPBE": -1.55}, "at_this_coverage": {"r²SCAN": {"J_m2": -0.34, "percent_of_the_clean_work": -12.2}}, "agreement": "The methods agree on the sign. In r²SCAN, PBEsol and RPBE it lowers the work of separation of the boundary. They span 0.48 eV, or 24% of the largest."}, "with_the_guest_left_where_that_cut_finds_it": {"form": "in place of Cu, 0.4 Å beyond the outermost plane of a face", "r²SCAN": {"site_without_the_guest": {"neighbours": "9 Cu at a mean 2.51 Å"}, "guest_off_that_site_A": 1.25, "guest_to_neighbours_A": {"Cu": [2.74, 2.81, 2.81, 2.81, 2.83, 2.86, 3.06]}, "largest_move_of_the_host_A": 0.08, "guest_Bader_charge_e": 0.08, "change_in_work_function_eV": -0.06, "segregation_energy_eV": -2.67}, "change_in_work_of_separation_eV_per_guest": {"r²SCAN": -1.44, "PBEsol": -1.26, "RPBE": -1.05}, "at_this_coverage": {"r²SCAN": {"J_m2": -0.24, "percent_of_the_clean_work": -8.6}}, "agreement": "The methods agree on the sign. In r²SCAN, PBEsol and RPBE it lowers the work of this parting, which isn't the easiest. They span 0.39 eV, or 27% of the largest."}}, "structure": {"about": "The lowest form at the boundary, relaxed in r²SCAN, in Å, from the guest outwards. The boundary is normal to z.", "cell": [[8.258, -3.862, 0.0], [8.258, 7.724, 0.0], [0.0, 0.0, 24.392]], "atoms": "Bi 0.00 0.00 0.00; Cu -2.38 -1.17 0.16; Cu -2.32 1.37 0.14; Cu 1.76 0.99 1.83; Cu -0.25 -2.70 0.17; Cu -0.10 2.52 -1.09; Cu 2.03 1.02 -1.55; Cu 1.99 -1.55 -1.11; Cu 1.81 -1.60 1.33; Cu -0.32 2.45 1.32; Cu -0.12 -1.72 -2.42; Cu -2.20 -0.32 -2.05; Cu -0.09 0.77 -2.93; Cu -0.40 -1.71 2.60; Cu -0.40 0.77 3.17; Cu 2.03 2.70 0.19; Cu -2.46 -0.31 2.33; Cu -2.18 2.17 -2.33; Cu -2.19 -2.88 -1.50; Cu 1.97 -0.63 -3.42; Cu 1.65 -0.65 3.66; Cu 4.01 -1.11 0.18; Cu -2.47 2.19 2.54; Cu -2.46 -2.95 1.71; Cu 4.02 1.31 0.09; Cu 3.76 -0.27 2.31; Cu 4.06 -0.29 -2.01; Cu 2.00 3.58 -2.00; Cu -4.24 0.94 -1.44; Cu 1.68 3.59 2.31; Cu -0.09 -4.15 -1.99; Cu 1.97 -3.14 -2.91; Cu -0.09 3.25 -3.43; Cu -4.35 -1.51 -1.10; Cu 1.98 1.88 -3.87; Cu 1.67 -3.13 3.16; Cu -0.40 -4.15 2.31; Cu 1.67 1.88 4.11; Cu -4.48 0.87 1.63; Cu -2.16 -2.01 -3.88; Cu -2.15 0.51 -4.35; Cu -0.09 -0.89 -4.82; Cu -0.42 3.24 3.67; Cu -4.50 -1.55 1.30; Cu 3.76 2.23 2.51; Cu -0.09 -5.08 0.19; Cu -0.11 4.88 -1.51; Cu -0.40 4.80 1.74; Cu -0.42 -0.88 5.04; Cu 4.03 2.19 -2.36; Cu -2.46 -2.01 4.09; Cu -2.48 0.52 4.59; Cu -4.24 -0.64 -3.43; Cu -0.09 -3.37 -4.35; Cu -0.08 1.58 -5.30; Cu -4.08 -3.84 -0.12; Cu -0.41 -3.35 4.60; Cu -0.42 1.60 5.55; Cu 3.73 -2.01 4.05; Cu -4.55 -0.64 3.64; Cu 3.71 0.53 4.58; Cu 4.04 0.51 -4.33; Cu -4.21 1.85 -3.83; Cu -4.22 -3.11 -2.92; Cu -2.16 2.97 -4.79; Cu -2.16 -4.49 -3.42; Cu 1.98 -2.28 -5.29; Cu 1.98 0.21 -5.79; Cu 1.65 -2.27 5.53; Cu -6.21 -0.02 -0.13; Cu 6.22 0.04 -0.14; Cu 1.64 0.22 6.02; Cu -2.48 -4.50 3.66; Cu -4.53 -3.10 3.16; Cu -2.50 2.98 5.02; Cu 1.98 4.37 -4.35; Cu 5.90 2.36 1.29; Cu 1.65 4.39 4.60; Cu 6.08 2.41 -1.07; Cu 5.80 0.77 3.14; Cu -2.14 -1.16 -6.24; Cu 6.11 0.75 -2.88; Cu -6.37 -2.61 0.09; Cu 3.71 2.99 5.03; Cu 4.04 2.97 -4.81; Cu -6.35 -1.69 -2.39; Cu -2.49 -1.15 6.46; Cu -0.08 4.07 -5.79; Cu 1.99 2.70 -6.24; Cu -4.21 -2.28 -5.30; Cu -4.21 0.21 -5.79; Cu -2.15 1.33 -6.71; Cu -0.08 -2.54 -6.71; Cu -2.15 -3.66 -5.79; Cu 1.64 2.71 6.47; Cu -0.07 -0.06 -7.22; Cu -6.61 -1.67 2.53; Cu -0.43 4.08 6.02; Cu -0.43 -2.52 6.96; Cu -0.43 -0.05 7.44; Cu -2.49 -3.64 6.02; Cu -2.50 1.34 6.95; Cu -4.54 -2.27 5.54; Cu 4.05 -1.17 -6.22; Cu 3.70 -1.15 6.44; Cu -4.55 0.22 6.00; Cu 4.04 1.32 -6.71; Cu -6.28 -0.89 -4.82; Cu 3.70 1.34 6.95; Cu -0.08 -5.03 -6.24; Cu -0.07 2.38 -7.65; Cu 1.99 -1.48 -7.64; Cu 5.78 1.59 5.53; Cu 1.63 -1.44 7.90; Cu -0.42 -5.02 6.46; Cu 6.11 1.57 -5.29; Cu -0.44 2.42 7.90; Cu -6.61 -0.89 5.04; Cu -2.13 3.79 -7.22; Cu 1.98 1.05 -8.18; Cu 1.64 -3.91 7.44; Cu 1.62 1.07 8.39; Cu -2.11 -0.31 -8.59; Cu -4.20 -1.48 -7.65; Cu -2.15 -2.81 -8.18; Cu 7.86 1.86 4.09; Cu 4.06 3.80 -7.22; Cu 3.70 3.82 7.44; Cu -2.50 -0.31 8.82; Cu -2.51 -2.80 8.39; Cu 8.16 1.87 -3.87; Cu -4.57 -1.44 7.90; Cu -0.07 -1.71 -9.10; Cu -4.21 1.06 -8.18; Cu 5.76 -0.05 7.44; Cu -0.45 -1.67 9.34; Cu 4.08 -0.31 -8.58; Cu 2.01 3.55 -8.59; Cu -6.28 -2.54 -6.72; Cu -0.09 4.92 -8.18; Cu -0.05 -4.18 -8.59; Cu 3.69 -0.31 8.81; Cu -6.26 -0.06 -7.22; Cu -2.13 2.15 -9.10; Cu -4.57 1.07 8.38; Cu 1.62 3.56 8.82; Cu -0.45 4.93 8.39; Cu -0.44 -4.17 8.81; Cu -0.06 0.69 -9.75; Cu -0.43 0.76 9.88; Cu -2.52 2.19 9.34; Cu -6.63 -2.52 6.96; Cu 5.75 2.42 7.90; Cu 6.12 2.38 -7.65; Cu 2.00 -0.70 -9.92; Cu 4.06 2.15 -9.10; Cu 3.67 2.19 9.34; Cu 1.60 -0.63 10.22; Cu -0.07 3.17 -9.92; Cu 2.00 -3.17 -9.75; Cu 1.63 -3.10 9.88; Cu -0.47 3.23 10.22; Cu -4.20 -0.69 -9.92; Cu -2.13 -1.84 -10.54; Cu 2.00 2.02 -10.54; Cu 1.61 1.97 10.75; Cu -4.19 -3.17 -9.75; Cu -2.13 -4.56 -9.92; Cu -2.27 0.56 -10.92; Cu -6.26 -1.71 -9.10; Cu -2.52 -1.90 10.76; Cu -4.60 -0.63 10.22; Cu -4.56 -3.10 9.88; Cu -0.20 -3.30 -10.92; Cu -2.53 0.54 11.13; Cu 4.06 -1.84 -10.54; Cu -2.53 -4.50 10.22; Cu 5.76 0.76 9.88; Cu 3.67 -1.90 10.75; Cu 6.13 0.69 -9.75; Cu -6.65 -1.67 9.34; Cu -0.46 -3.32 11.13; Cu 3.93 0.56 -10.92; Cu 3.67 0.54 11.13; Cu 1.86 4.42 -10.92; Cu -0.07 -5.70 -10.54; Cu -0.58 -0.92 12.00; Cu 1.60 4.41 11.13; Cu 1.56 0.23 -11.99; Cu -0.42 1.65 -12.11; Cu 1.64 -2.21 -12.11; Cu -2.64 2.94 12.00; Cu -0.50 4.09 -11.99; Cu -2.56 -3.63 -11.99; Cu 3.55 2.94 12.00; Cu -4.63 0.23 -11.99; Cu -4.55 -2.21 -12.11; Cu 7.80 1.97 10.76; Cu 5.77 1.65 -12.11; Cu -6.77 -0.92 12.00"}, "run_times": ["relaxations with the learned potential PET-MAD, which propose the guest's sites, 3 runs (108 to 200 atoms): 131 to 413 s each on 16 vCPUs (AMD EPYC).", "r²SCAN relaxation, 4 runs (108 to 109 atoms): 86 to 332 s each on 8 vCPUs (AMD EPYC).", "r²SCAN single point, with a search for lower electronic states, in the DFT code, 2 runs (108 atoms): 354 to 361 s each on 16 vCPUs (AMD EPYC).", "PBEsol stresses of the perfect crystal, for its lattice, in the DFT code (1 atoms): 4 s on 16 vCPUs (AMD EPYC).", "PBEsol single point, with a search for lower electronic states, in the DFT code, 2 runs (108 atoms): 314 to 319 s each on 8 vCPUs (AMD EPYC).", "RPBE stresses of the perfect crystal, for its lattice, in the DFT code (1 atoms): 5 s on 16 vCPUs (AMD EPYC).", "RPBE single point, with a search for lower electronic states, in the DFT code, 2 runs (108 atoms): 337 to 466 s each on 8 vCPUs (AMD EPYC).", "r²SCAN relaxation, 11 runs (200 atoms): 145 to 983 s each on 16 vCPUs (AMD EPYC, Intel Xeon).", "r²SCAN single point, with a search for lower electronic states, in the DFT code, 2 runs (200 atoms): 68 to 103 s each on one H200.", "r²SCAN relaxation, 6 runs (200 to 201 atoms): 14 to 18 s each on one H100.", "r²SCAN single point, with a search for lower electronic states, in the DFT code, 10 runs (200 to 201 atoms): 64 to 112 s each on one H100.", "PBEsol single point, with a search for lower electronic states, in the DFT code, 3 runs (200 to 201 atoms): 40 to 46 s each on one H100.", "PBEsol single point, with a search for lower electronic states, in the DFT code, 2 runs (200 atoms): 28 to 39 s each on one H200.", "RPBE single point, with a search for lower electronic states, in the DFT code, 3 runs (200 to 201 atoms): 33 to 44 s each on one H100.", "RPBE single point, with a search for lower electronic states, in the DFT code, 2 runs (200 atoms): 29 to 41 s each on one H200."]}